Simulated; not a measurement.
{"film": "amorphous In–Ga–Zn oxide (In:Ga:Zn = 2:1:1)", "defect": "an added N₂ molecule", "series": "N₂ molecules in amorphous In–Ga–Zn oxide (In:Ga:Zn = 2:1:1), from site to site", "method": "Plane-wave PAW DFT in our DFT code, at the one k-point (¼, ¼, ¼) and at the film's own fixed lattice. r²SCAN found the structures, with the middle of a smooth cutoff at 330 eV in the searches and then at 540 eV. HSE06, DD-PBE0 and HISS are single points at those structures, at 510 eV. DD-PBE0 has 1/ε∞ = 0.267 of exact exchange, by the film's calculated ε∞, and HISS is a double range-separated hybrid. An even number of electrons was relaxed without spin, and then tested for a lower magnetic state in r²SCAN, but not in the hybrids. \"HSE06, relaxed\" is no single point, but has each structure converged again in HSE06. At each charge DFT relaxed starting structures about the site. Where a first round of those gave a form of the wanted sort, with an even number of electrons, a learned potential proposed more. The lowest form of that sort was taken, which needn't be the lowest in the cell. Where hops were searched, it then settled, step by step, into any lower minimum that it reaches with its charge kept, either over less than 0.2 eV or, if that minimum is no hop away, by a way no higher than its lowest hop. The film wasn't annealed about it. Only whole, neutral N₂ was searched. The first starts lay within about 3.5 Å of the chosen O, and were followed wherever they relaxed to. No dispersion correction was added, which would lower a molecule's energy in the film. Its turning and rattling are treated as harmonic vibrations, which is crude in a wide void. A formation energy counts from the free molecule at rest. The edges are from a 2×2×2 mesh through Γ. Electrons that spread over more than a quarter of the atoms are the band's, and give no value. Atoms' charges and spins, lengths and harmonic wavenumbers are r²SCAN's, the last with all but the defect's own atoms held. A free energy adds the ideal gases, those atoms' modes and an O₂'s spin states, less the chosen O's three modes for each O of the film that those atoms include or replace, and no other change in the film's vibrations or edges. To see whether the glass itself had relaxed, each of r²SCAN's forms was undone and relaxed, which can miss a gain. A form one hop away wasn't, and may include one. It's the end of a hop that was recorded, and others may end lower. In, Ga and Zn count as bonded to O, F or N within 2.65, 2.35 and 2.5 Å, and to Cl within 0.35 more. Two anions are bonded within 2.1 Å, or 2.3 with Cl. A metal's count of O leaves out an added O₂. Its bond to O is broken or made if it passes that length by 0.15 Å on both sides. Coordinates are in Å from the middle of the defect's anions, or from the O that has most of a lone hole, as are a form's distances to the chosen site and to other forms. The film's change leaves out any atom that is added or taken out, with its bonds.", "film's_making": "The film is modelled by 8 cubic, periodic and stoichiometric cells of 171 atoms, with no surface and no hydrogen of their own. A learned potential cooled each from a melt, at 10 K/ps from 1,900 to 700 K, at no pressure. r²SCAN relaxed the cells to zero pressure, though a cube keeps a shear stress of about 1 GPa, and aged them: it put a vacancy (neutral, and +2) or a proton at each O, or a hydride beside each metal atom, relaxed, undid that and relaxed again, and kept any form that was over 0.04 eV lower with no O–O or metal–metal bond. A wider search can still find lower ones. A sputtered or ALD film isn't made so, and its structure may differ.", "known_errors": "At 30 sites of ten such defects in three compositions, r²SCAN's search was repeated with up to twice the starts and other random shakes. Of their 55 forms, 51 kept their energy within 0.05 eV. The other four differed by 0.3 to 0.5 eV (20 to 35% of r²SCAN's mean gap), two each way, so a search can miss a lower form. In cells four times as large, relaxed again in r²SCAN at the lower cutoff and with no new search, 55 formation energies moved by 0.13 eV, and 39 levels by 0.12 (root mean squares; both about 9% of that gap). Those of charged added O, of two holes and of two trapped electrons moved by up to 0.5. At the same structures, 16 r²SCAN levels differed in VASP by 0.04 eV, and 47 formation energies by 0.08 (root mean squares; 3 and 6% of that gap).", "lab_check": "No energy or level of this defect in an amorphous film was compared with a measurement, so those and their trends with composition are unchecked.", "cell": {"atoms": "In36 Ga18 Zn18 O99", "side_Å": 13.01, "film's_density_g/cm³": 6.1}, "site": "cell 2, site 105, an O that was chosen beside its cell's widest void", "cell's_gap_eV": {"r²SCAN": 1.25, "HSE06": 2.3, "DD-PBE0": 3.16, "HISS": 3.23, "HSE06, relaxed": 2.42}, "charges": [{"charge": "0", "starting_structures": "27", "it_is": "an N₂ molecule", "bonds": ["N–N at 1.095 Å"], "its_anions": [{"atom": "N", "its_metals_(and_how_many_O_each_has)": "none", "Bader_charge_e": -0.04}, {"atom": "N", "its_metals_(and_how_many_O_each_has)": "Zn at 2.42 Å (3 O)", "Bader_charge_e": -0.06}], "from_the_chosen_site_Å": 4.84, "film's_change": {"furthest_move": "Zn by 0.96 Å", "move_over_0.5_Å": "1 Zn", "bonds_broken": "1 Zn–O", "bonds_made": "1 Zn–O"}, "atoms_within_3.5_Å_xyz": "N -0.23 -0.16 -0.47; N 0.23 0.16 0.47; O -2.52 -0.16 0.50; Zn 2.44 1.15 0.56; O 1.32 2.44 -0.27; O 0.60 -2.68 0.51; O 2.73 -0.60 -0.13; Zn -0.94 -2.59 -0.80; Ga 0.13 2.38 -1.69; O -0.74 -0.84 2.93; O -1.70 2.09 -1.71; O 0.78 1.17 -2.95; Ga 2.37 -2.19 0.77; Ga -0.74 -2.48 2.19; O -0.73 1.91 2.81; O -1.39 -1.99 -2.51", "its_own_atoms'_wavenumbers_cm⁻¹": [2370, 284, 231, 205, 192, 115], "formation_energy_eV": {"r²SCAN": 1.0, "HSE06": 1.4, "DD-PBE0": 1.37, "HISS": 1.23, "HSE06, relaxed": 1.41}, "to_add_for_a_free_energy_eV": {"against": "1 bar of N₂", "100 °C": 0.61}}], "notes": ["At charge 0, this is the form into which it settled while its hops were searched, 0.12 eV under the first search's lowest in r²SCAN.", "At charge 0, the film doesn't go back once the defect is undone, but in r²SCAN stays 0.19 eV over where it began."], "note_on_the_runs": "A run of rough relaxations has up to four, with the time of all and the steps of the longest.", "run_times": ["rough r²SCAN relaxations of a search, in our DFT code, 10 runs (171 to 173 atoms): 93 to 1,366 s each on 4 vCPUs (AMD EPYC, AMD EPYC 9755, Intel Xeon).", "relaxations with a learned potential, and not DFT (173 atoms): 7 s on one shared H100.", "r²SCAN relaxation and single point, in our DFT code, 4 runs (171 to 173 atoms): 267 to 1,246 s each on 8 vCPUs (AMD EPYC, AMD EPYC 9755, Intel Xeon).", "single points in HSE06, DD-PBE0, HISS, with the search for lower states, in our DFT code, 3 runs (171 to 173 atoms): 40 to 64 s each on one H100.", "HSE06 relaxation and single point, in our DFT code, 2 runs (173 atoms): 23 to 26 s each on one H100.", "r²SCAN force constants by finite differences, in our DFT code, 3 runs (171 to 173 atoms): 310 to 811 s each on 8 vCPUs (AMD EPYC, AMD EPYC 9755, Intel Xeon).", "the molecule N₂ in each method, with its modes, in our DFT code (2 atoms): 489 s on 8 vCPUs (Intel Xeon).", "rough r²SCAN relaxations of a search, in our DFT code (171 atoms): 37 s on 8 vCPUs (AMD EPYC).", "HSE06 relaxation and single point, in our DFT code (171 atoms): 21 s on one H200.", "single points in r²SCAN, HSE06, DD-PBE0, HISS, with the search for lower states, in our DFT code (171 atoms): 126 s on one H200.", "single points in HSE06, with the search for lower states, in our DFT code (171 atoms): 46 s on one H200."]}